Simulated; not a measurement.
{"property": "how strain changes a point defect's energies", "host": "β-Ga2O3", "formula": "Ga2O3", "defect": "C on a site of O paired with S on a site of O", "symbol": "C_O–S_O", "method": "Plane-wave PAW DFT, in a supercell of 170 sites with one k-point away from Γ, Gaussian smearing of 0.01 eV and no symmetry, at 0 K and without vibrations, dispersion or spin–orbit coupling. Each charge starts from its own lowest site, structure and spin, which a search of many sites, rebonded shapes and random moves had found in r²SCAN and HSE06, without strain and with an older build. HSE06 relaxed the atoms to 0.005 eV/Å without strain, and to 0.01 at each strain of the series. DD-r²SCAN and r²SCAN each moved the atoms again, without strain. Each method has its own lattice and elastic constants, and its cutoff's middle is 510 eV in HSE06, 570 eV in DD-r²SCAN and 570 eV in r²SCAN. DD-r²SCAN is a dielectric-dependent global hybrid on r²SCAN, whose 26.5% of exact exchange is the inverse of r²SCAN's optical permittivity. G₀W₀ gives only the slope of the host's gap, on r²SCAN's orbitals and lattice and among 4×2×2 k-points, and warned that its gap or screening isn't converged. Each relaxed cell was searched for lower electronic states. A strained one starts from the unstrained structure and magnetic order, so another form may come lower under strain. Dipoles come from the stress less the perfect supercell's, averaged over the defect's own symmetry.", "known_error": "Against measurements, and as a share of their mean size, HSE06 missed the volumes of 12 dopants in Si, Ge, GaAs and diamond by 20% on average, the pressure shifts of 16 levels in Si, Ge, GaAs and InP by 19%, and the traceless dipoles of 6 defects in Si and diamond by 26%, with every clear sign right. Most of those levels' shifts are largely the band's own. No other host was checked, and so no oxide or nitride.", "definitions": "Strain and stress are positive in tension. The conventional cell's a lies along x and its b in the plane of x and y, and tensors are listed as xx, yy, zz, yz, xz and xy. The elastic dipole is minus the formation energy's slope in the strain, with the atoms' chemical potentials fixed. The relaxation volume is that energy's slope in the pressure, where 1 Å³ is 6.24 meV/GPa. It's the crystal's change of volume at a fixed number of sites. An atom's listed neighbours are only its nearest, and may leave out bonds that are over about a tenth longer. Under biaxial strain the crystal is a film on the named plane with a free face, and under uniaxial stress a bar along the named direction with free sides, both by linear elasticity. The values hold only for the printed form and its copies under the host's symmetry. Any form on an unlike site or along an unlike bond wasn't strained, though it can lie close in energy and have slopes of the other sign.", "notes": ["By the search it can also take the charge +2, +4 and +6, at which it wasn't strained."], "host_crystal": {"space_group": "C2/m", "a_b_c_Å": {"HSE06": [12.279, 3.042, 5.808], "DD-r²SCAN": [12.163, 3.017, 5.77], "r²SCAN": [12.256, 3.04, 5.809]}, "β_in_HSE06_degrees": 103.8, "volume_per_atom_Å3": {"HSE06": 10.53, "DD-r²SCAN": 10.28, "r²SCAN": 10.51}, "bulk_modulus_GPa": {"HSE06": 181, "DD-r²SCAN": 197, "r²SCAN": 181}, "elastic_constants_in_HSE06_GPa": {"C11": 246, "C12": 127, "C13": 135, "C15": -19, "C22": 357, "C23": 81, "C25": 14, "C33": 358, "C35": 8, "C44": 52, "C46": 18, "C55": 76, "C66": 99}, "band_gap_eV": {"HSE06": 4.19, "DD-r²SCAN": 5.74, "r²SCAN": 3.02}, "gap_under_pressure_meV_per_GPa": {"HSE06": 46.3, "DD-r²SCAN": 44.7, "r²SCAN": 45.0, "G₀W₀": 53.8}}, "states": [{"charge": 0, "net_spin_μB": 0, "structure_in_HSE06": {"point_group_within_0.1_Å": "m", "in_words": "One C has 1 S at 1.77 Å and 3 Ga at 1.94 to 1.98 Å, and lies 0.46 Å from a site of O, which in the perfect crystal has 3 neighbours at a mean 1.87 Å. One S has 1 C at 1.77 Å and 3 Ga at 2.23 to 2.30 Å, and lies 0.58 Å from a site of O, which in the perfect crystal has 3 neighbours at a mean 1.87 Å. The host's other largest moves are Ga by 0.31 Å and Ga by 0.30 Å.", "nearest_atoms_Å": ["C -0.21 0.00 0.86", "S 0.21 0.00 -0.85", "Ga 0.74 1.53 1.57", "Ga 0.74 -1.53 1.57", "Ga -2.19 0.01 1.07", "Ga -0.84 1.75 -1.76", "Ga -0.84 -1.75 -1.76", "Ga 2.50 0.00 -1.13"]}, "Bader_charges_and_volumes_in_HSE06": "C -1.18 e and 11.9 Å³; S -0.60 e and 17.4 Å³; the perfect host's Ga +2.01 e and 7.7 Å³; the perfect host's O -1.34 e and 12.4 Å³", "elastic_dipole_eV": {"HSE06": [19.2, 24.1, 8.4, 0.0, 1.9, 0.0], "DD-r²SCAN": [20.9, 25.6, 9.4, 0.0, 2.1, 0.0], "r²SCAN": [19.3, 23.7, 8.2, 0.0, 2.0, 0.0]}, "relaxation_volume_Å3": {"HSE06": 15.7, "DD-r²SCAN": 15.6, "r²SCAN": 15.7}, "slopes_of_the_formation_energy": {"meV_per_%_of_biaxial_strain": {"(0 0 1)": {"HSE06": -384, "DD-r²SCAN": -409, "r²SCAN": -382}}, "meV_per_%_of_strain_under_uniaxial_stress": {"[1 0 0]": {"HSE06": -101, "DD-r²SCAN": -113, "r²SCAN": -104}}}}], "agreement_of_the_methods": "Each of the defect's volumes and slopes has 3 methods. Of the 3 that aren't close to zero, they agree on every sign, and their range is a median 7% of the largest size.", "series_in_HSE06": {"hydrostatic_pressure": {"volume_change_%": [-1.5, 0.0, 1.5], "pressure_GPa": [2.8, 0.0, -2.63], "band_gap_eV": [4.316, 4.19, 4.065], "charge_0": {"change_in_formation_energy_meV": [268, 0, -264], "mean_distance_from_C_to_its_1_nearest_S_Å": [1.768, 1.772, 1.776], "mean_distance_from_S_to_its_1_nearest_C_Å": [1.768, 1.772, 1.776]}}, "biaxial_strain_on_(0 0 1)": {"strain_%": [-2.0, -1.0, 0.0, 1.0, 2.0], "stress_GPa": [-7.17, -3.62, 0.0, 3.62, 7.17], "volume_change_per_unit_strain": 1.39, "band_gap_eV": [4.386, 4.293, 4.19, 4.038, 3.861], "charge_0": {"change_in_formation_energy_meV": [772, 385, 0, -384, -768], "mean_distance_from_C_to_its_1_nearest_S_Å": [1.767, 1.769, 1.772, 1.776, 1.78], "mean_distance_from_S_to_its_1_nearest_C_Å": [1.767, 1.769, 1.772, 1.776, 1.78]}}, "uniaxial_stress_along_[1 0 0]": {"strain_%": [-1.0, 0.0, 1.0], "stress_GPa": [-1.6, 0.0, 1.59], "volume_change_per_unit_strain": 0.39, "band_gap_eV": [4.221, 4.19, 4.157], "charge_0": {"change_in_formation_energy_meV": [104, 0, -98], "mean_distance_from_C_to_its_1_nearest_S_Å": [1.772, 1.772, 1.773], "mean_distance_from_S_to_its_1_nearest_C_Å": [1.772, 1.772, 1.773]}}}, "run_times": ["HSE06 relaxation and search for lower states of the perfect supercell, in the DFT code (170 atoms): 29 s on one H200.", "HSE06 relaxation and search for lower states, in the DFT code (170 atoms): 33 s on one H100.", "HSE06 relaxations and searches for lower states under strain of the perfect supercell, in the DFT code, 2 runs (170 atoms): 53 to 57 s each on one H200.", "HSE06 relaxations and searches for lower states under strain of the perfect supercell, in the DFT code (170 atoms): 91 s on one H100.", "HSE06 relaxations and searches for lower states under strain, in the DFT code (170 atoms): 197 s on one H100.", "DD-r²SCAN relaxation and search for lower states of the perfect supercell, in the DFT code (170 atoms): 42 s on one H200.", "DD-r²SCAN relaxation and search for lower states, in the DFT code (170 atoms): 41 s on one H100.", "r²SCAN relaxation and search for lower states of the perfect supercell, in the DFT code (170 atoms): 139 s on 8 vCPUs (AMD EPYC).", "r²SCAN relaxation and search for lower states, in the DFT code (170 atoms): 202 s on 8 vCPUs (AMD EPYC 9755)."]}